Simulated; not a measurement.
{"material": "Cmcm KCuO₂(110) on Pna2₁ ZnGeN₂(100)", "family": "junctions of semiconductors and insulators", "design": {"substrate": "ZnGeN2", "film": "KCuO2", "fit": 1}, "method": "One abrupt interface between two stoichiometric slabs in vacuum, at 0 K, with the film strained to the substrate. Indices are on the axes of each space group's standard setting. Each crystal was relaxed beforehand in r²SCAN+rVV10 in VASP. The learned potential PET-MAD ranked its faces and endings, and with D3 chose the arrangement, and but for magnetic metals and some other magnets set the film's thinning and inner displacements and each slab's far face, which DFT holds as they are. r²SCAN+rVV10 in our DFT code (PAW, 480 eV, dipole correction) relaxed up to 6 Å on each side of the interface, and the same atoms of each slab alone, for up to three pairs of endings. The values are those of the pair with the highest work of separation less the cost of its two cuts, which is the potential's less what the bare slabs gain in DFT. Band edges are those of the unstrained bulk crystals in HSE06, plus any spin–orbit shift from r²SCAN in VASP, lined up by the atoms' potentials in each slab's middle, and followed to the interface along any field there.", "check_against_measurements": {"summary": "The valence offsets were compared with published measurements on 103 pairs, whatever face was measured, and the conduction offsets on 40, many of them derived from measured gaps. They were 0.91 and 0.93 eV off (root mean square). Half of the valence offsets were within 0.38 eV, but 19 missed by over 1 eV, and the worst by 3.9 eV. Sorted afterwards, those with a face that is said to be made neutral by a partly filled plane, or with a warning of a field, did no better than predicting no change, and those with a gap of over 6 eV were about 1.2 eV off. The work and the dipole are unchecked. About a fifth of the library was added after this comparison: most of its magnets, ordered alloys and semimetals, every crystal of over 24 atoms, and those with Pr, Nd or a noble gas.", "properties": {"valence offset": {"bar": "missed, with a mean error in a change of 0.92 eV, against a bar of 0.35 and 1.76 for predicting no change", "least_change_taken_as_resolved": "0.95 eV"}, "conduction offset": {"bar": "missed, with a mean error in a change of 0.70 eV, against a bar of 0.35 and 1.42 for predicting no change", "least_change_taken_as_resolved": "0.95 eV"}}}, "known_limit": "Our DFT code often warns that a k-mesh, which is shifted off Γ, lacks the crystal's symmetry. For 107 bulk crystals with that warning, the HSE06 gaps were within 0.1 eV of VASP's. Its effect on the slabs is untested.", "warnings": ["Nothing tests how far the two crystals would react in time, or whether this interface could be grown. Other faces, endings or oxygen contents can give very different values."], "caution": "Some of these results are doubtful; see the notes after them.", "substrate": {"formula": "ZnGeN2", "space_group": "Pna2_1", "lattice_lengths_A": [5.439, 6.42, 5.182], "face": "(100)", "cells_in_the_ending": 1, "outer_planes_before_relaxing": "ZnGeN₂, ZnGeN₂ at 1.0 Å, ZnGeN₂ at 2.8 Å", "on_the_relaxed_bare_face": "each element's outermost atom lies at a depth of 0.0 Å for N, 0.3 Å for Zn and 0.5 Å for Ge", "hse06_gap_eV": 3.26, "r2scan_rvv10_gap_without_spin_orbit_coupling_eV": 2.27, "spin_orbit_coupling_included": true, "bare_ionisation_energy_eV": 6.77, "bare_electron_affinity_eV": 3.5}, "film": {"formula": "KCuO2", "space_group": "Cmcm", "lattice_lengths_A": [4.301, 11.591, 5.406], "face": "(110)", "cells_in_the_ending": 1, "outer_planes_before_relaxing": "K, O₂ at 0.8 Å, Cu₂ at 1.2 Å, O₂ at 1.6 Å", "on_the_relaxed_bare_face": "each element's outermost atom lies at a depth of 0.0 Å for K, 0.8 Å for O and 1.1 Å for Cu", "note": "The lattice lengths are the unstrained crystal's, and the bare levels the strained film's.", "hse06_gap_eV": 2.94, "r2scan_rvv10_gap_without_spin_orbit_coupling_eV": 1.23, "spin_orbit_coupling_included": true, "bare_ionisation_energy_eV": 5.13, "bare_electron_affinity_eV": 2.19}, "fit": "1 cell of KCuO₂(110) on 1 of ZnGeN₂(100), with [001] along [001], in 33.3 Å² and 104 atoms; the film is strained by +3.9% and −4.2% in the plane and +0.0% along its normal", "values": {"valence_offset_eV": -1.65, "conduction_offset_eV": -1.97, "work_of_separation_J_per_m2": 1.15, "shortest_distance_across_A": 1.9, "interface_dipole_eV": -3.28, "alignment": "staggered (type II), with the lower conduction edge in KCuO₂ and the higher valence edge in ZnGeN₂"}, "standard_errors": {}, "definitions": {"valence_offset_eV": "The film's valence edge less the substrate's.", "conduction_offset_eV": "The film's conduction edge less the substrate's.", "work_of_separation_J_per_m2": "The energy to part the interface into two relaxed slabs, with the film still strained.", "shortest_distance_across_A": "The shortest distance between an atom of the substrate and one of the film.", "interface_dipole_eV": "How far joining raises the film's levels against the substrate's, from where a common vacuum level puts them."}, "search": ["the learned potential PET-MAD, with D3's dispersion, relaxed 32 placings, and has a work of separation of 1.27 J/m² for this one", "ZnGeN₂ ends, before relaxing and in one cell of its face, in ZnGeN₂, ZnGeN₂ at 1.0 Å, ZnGeN₂ at 2.8 Å", "KCuO₂ ends, before relaxing and in one cell of its face, in K, O₂ at 0.8 Å, Cu₂ at 1.2 Å, O₂ at 1.6 Å"], "other_endings": [], "bonding": "shortest distance across 1.90 Å (O–Ge, the film's atom first); contacts within 1.17 times their covalent radii and 0.7 Å of both atoms' shortest: O–Ge 3.0 per nm² at 1.90 Å, O–Zn 3.0 per nm² at 2.09 Å, K–N 9.0 per nm² at 2.71–2.97 Å, K–Ge 3.0 per nm² at 2.92 Å", "structure": {"cell_A": [[5.182, 0.0, 0.0], [0.0, 6.42, 0.0], [0.0, 0.0, 56.0]], "symbols": "N Zn Ge N N Ge Zn N N Zn Ge N N Ge Zn N N Zn Ge N N Ge Zn N N Zn Ge N N Ge Zn N N Zn Ge N N Ge Zn N N Zn Ge N N Ge Zn N N Zn Ge N N Ge Zn N K O O Cu Cu O O K K O O Cu Cu O O K K O O Cu Cu O O K K O O Cu Cu O O K K O O Cu Cu O O K K O O Cu Cu O O K", "substrate_atoms": 56, "positions_from_the_learned_potential_A": [[0.56, 5.56, 7.3], [2.41, 5.64, 7.59], [2.47, 2.46, 7.79], [0.74, 2.5, 7.56], [3.35, 3.98, 8.14], [0.04, 4.11, 8.18], [0.0, 0.76, 8.2], [3.17, 0.9, 8.39], [0.54, 4.1, 10.04], [2.57, 4.03, 10.18], [2.58, 0.79, 10.21], [0.73, 0.71, 10.23], [3.34, 5.7, 10.94], [0.02, 5.6, 10.98], [0.01, 2.41, 11.02], [3.15, 2.32, 11.1], [0.56, 5.52, 12.77], [2.6, 5.62, 12.84], [2.59, 2.41, 12.88], [0.73, 2.5, 12.94], [3.32, 3.92, 13.66], [5.18, 4.01, 13.71], [0.0, 0.8, 13.75], [3.15, 0.9, 13.83], [0.56, 4.11, 15.49], [2.6, 4.01, 15.56], [2.59, 0.8, 15.6], [0.73, 0.71, 15.66], [3.32, 5.71, 16.38], [5.18, 5.62, 16.43], [0.0, 2.41, 16.47], [3.15, 2.31, 16.55], [0.56, 5.52, 18.21], [2.6, 5.62, 18.28], [2.59, 2.41, 18.32], [0.73, 2.5, 18.38], [3.32, 3.92, 19.1], [5.18, 4.01, 19.15], [0.0, 0.8, 19.19], [3.15, 0.9, 19.27], [0.56, 4.11, 20.92], [2.59, 4.03, 21.0], [2.6, 0.81, 21.04], [0.73, 0.72, 21.09], [3.32, 5.71, 21.78], [5.18, 5.62, 21.88], [0.01, 2.41, 21.94], [3.15, 2.34, 21.92], [0.57, 5.52, 23.64], [2.6, 5.63, 23.77], [2.64, 2.37, 23.72], [0.76, 2.49, 23.89], [3.32, 3.91, 24.45], [5.12, 4.02, 24.52], [5.09, 0.78, 24.63], [3.15, 0.87, 24.59], [4.86, 6.12, 48.7], [3.56, 4.06, 47.85], [0.99, 4.05, 47.87], [4.86, 2.84, 47.63], [2.27, 2.82, 47.63], [3.58, 1.62, 47.33], [0.97, 1.61, 47.34], [2.27, 5.9, 46.35], [4.86, 1.73, 44.72], [3.55, 5.94, 43.96], [0.99, 5.94, 43.95], [4.86, 4.81, 43.47], [2.27, 4.77, 43.45], [3.59, 3.64, 42.97], [0.96, 3.65, 42.96], [2.27, 1.36, 42.29], [4.86, 3.35, 40.6], [3.55, 1.07, 39.93], [0.99, 1.07, 39.92], [4.86, 6.36, 39.44], [2.27, 6.32, 39.42], [3.59, 5.2, 38.94], [0.96, 5.2, 38.93], [2.27, 2.92, 38.25], [4.86, 4.9, 36.57], [3.55, 2.62, 35.89], [0.99, 2.63, 35.89], [4.86, 1.5, 35.41], [2.27, 1.46, 35.39], [3.59, 0.33, 34.9], [0.96, 0.34, 34.9], [2.27, 4.47, 34.22], [4.86, 0.04, 32.54], [3.55, 4.18, 31.86], [0.99, 4.18, 31.86], [4.86, 3.05, 31.38], [2.27, 3.01, 31.36], [3.59, 1.86, 30.91], [0.96, 1.91, 30.79], [2.31, 6.03, 30.23], [4.62, 2.3, 28.47], [2.97, 0.27, 27.72], [0.32, 0.37, 26.67], [4.21, 5.54, 27.1], [1.67, 5.55, 27.03], [2.95, 4.36, 27.64], [0.31, 4.31, 26.36], [2.05, 2.31, 26.58]], "relaxed_positions_A": [[0.56, 5.56, 7.3], [2.41, 5.64, 7.59], [2.47, 2.46, 7.79], [0.74, 2.5, 7.56], [3.35, 3.98, 8.14], [0.04, 4.11, 8.18], [0.0, 0.76, 8.2], [3.17, 0.9, 8.39], [0.54, 4.1, 10.04], [2.57, 4.03, 10.18], [2.58, 0.79, 10.21], [0.73, 0.71, 10.23], [3.34, 5.7, 10.94], [0.02, 5.6, 10.98], [0.01, 2.41, 11.02], [3.15, 2.32, 11.1], [0.56, 5.52, 12.77], [2.6, 5.62, 12.84], [2.59, 2.41, 12.88], [0.73, 2.5, 12.94], [3.32, 3.92, 13.66], [5.18, 4.01, 13.71], [0.0, 0.8, 13.75], [3.15, 0.9, 13.83], [0.56, 4.11, 15.49], [2.6, 4.01, 15.56], [2.59, 0.8, 15.6], [0.73, 0.71, 15.66], [3.32, 5.71, 16.38], [5.18, 5.62, 16.43], [0.0, 2.41, 16.47], [3.15, 2.31, 16.55], [0.56, 5.52, 18.21], [2.6, 5.62, 18.28], [2.59, 2.41, 18.32], [0.73, 2.5, 18.38], [3.32, 3.92, 19.1], [5.18, 4.01, 19.15], [0.0, 0.8, 19.19], [3.15, 0.9, 19.27], [0.55, 4.11, 20.93], [2.59, 4.03, 20.99], [2.59, 0.81, 21.03], [0.73, 0.72, 21.1], [3.32, 5.72, 21.8], [5.17, 5.62, 21.88], [0.01, 2.41, 21.94], [3.15, 2.34, 21.91], [0.56, 5.51, 23.65], [2.58, 5.62, 23.77], [2.64, 2.38, 23.71], [0.76, 2.49, 23.91], [3.31, 3.91, 24.48], [5.12, 4.02, 24.54], [5.11, 0.77, 24.63], [3.18, 0.88, 24.56], [4.88, 6.14, 48.66], [3.58, 4.08, 47.81], [1.01, 4.07, 47.83], [4.89, 2.86, 47.59], [2.3, 2.84, 47.59], [3.6, 1.63, 47.29], [0.99, 1.63, 47.3], [2.3, 5.92, 46.31], [4.89, 1.75, 44.68], [3.58, 5.96, 43.92], [1.02, 5.96, 43.91], [4.89, 4.83, 43.43], [2.3, 4.79, 43.41], [3.61, 3.66, 42.93], [0.99, 3.67, 42.92], [2.3, 1.38, 42.25], [4.89, 3.37, 40.56], [3.58, 1.09, 39.89], [1.02, 1.09, 39.88], [4.89, 6.38, 39.4], [2.3, 6.34, 39.38], [3.61, 5.22, 38.89], [0.99, 5.22, 38.89], [2.3, 2.94, 38.21], [4.89, 4.92, 36.53], [3.58, 2.64, 35.85], [1.02, 2.65, 35.85], [4.89, 1.52, 35.37], [2.3, 1.48, 35.35], [3.61, 0.35, 34.86], [0.99, 0.35, 34.86], [2.3, 4.49, 34.18], [4.89, 0.06, 32.5], [3.58, 4.2, 31.82], [1.02, 4.2, 31.82], [4.89, 3.07, 31.34], [2.3, 3.03, 31.32], [3.61, 1.89, 30.88], [0.98, 1.92, 30.79], [2.34, 6.05, 30.15], [4.62, 2.28, 28.38], [2.97, 0.28, 27.7], [0.33, 0.34, 26.64], [4.21, 5.53, 27.09], [1.69, 5.53, 27.03], [2.97, 4.34, 27.68], [0.31, 4.3, 26.38], [2.06, 2.31, 26.56]], "largest_force_eV_per_A": 0.021}, "notes_on_the_results": {"warnings": ["The slab of ZnGeN₂ carries a field, by which its levels are put 0.24 eV higher at the interface than in its middle. The values are less sure for that.", "The joined cell has next to no gap in r²SCAN, so the offsets depend on how the states there are filled.", "The joined cell has rearranged, moving an atom of O in KCuO₂ by 1.7 Å, and another search could end elsewhere."]}, "run_times": ["structure search with the learned potential PET-MAD and D3 (104 atoms): 278 s on 16 vCPUs (AMD EPYC).", "r²SCAN+rVV10 potentials and edges of a bulk crystal in our DFT code, 2 runs (8 to 16 atoms): 5 to 10 s each on 16 vCPUs (AMD EPYC).", "HSE06 band edges of a bulk crystal in our DFT code, 2 runs (8 to 16 atoms): 12 to 16 s each on 16 vCPUs (AMD EPYC).", "r²SCAN+rVV10 relaxation of a slab in our DFT code, 3 runs (48 to 104 atoms): 61 to 608 s each on 16 vCPUs (AMD EPYC).", "r²SCAN+rVV10 single point of a slab in our DFT code, 3 runs (48 to 104 atoms): 26 to 146 s each on 16 vCPUs (AMD EPYC)."]}